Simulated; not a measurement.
{"film": "amorphous In–Ga oxide (In:Ga = 1:5)", "defect": "one added F", "series": "Added F atoms in amorphous In–Ga oxide (In:Ga = 1:5), from site to site", "method": "Plane-wave PAW DFT in our DFT code, at the one k-point (¼, ¼, ¼) and at the film's own fixed lattice. r²SCAN found the structures, with the middle of a smooth cutoff at 330 eV in the searches and then at 540 eV. HSE06, DD-PBE0 and HISS are single points at those structures, at 510 eV. DD-PBE0 has 1/ε∞ = 0.298 of exact exchange, by the film's calculated ε∞, and HISS is a double range-separated hybrid. An even number of electrons was relaxed without spin, and then tested for a lower magnetic state in r²SCAN, but not in the hybrids. \"HSE06, relaxed\" is no single point, but has each structure converged again in HSE06. At each charge DFT relaxed starting structures about the site. Where a first round of those gave a form of the wanted sort, with an even number of electrons, a learned potential proposed more. The lowest form of that sort was taken, which needn't be the lowest in the cell. Where hops were searched, it then settled, step by step, into any lower minimum that it reaches with its charge kept, either over less than 0.2 eV or, if that minimum is no hop away, by a way no higher than its lowest hop. The film wasn't annealed about it. Only the ion F⁻ was searched, between the film's atoms or in the place of an O that it pushes out. The first starts lay within about 3.5 Å of the chosen O, and were followed wherever they relaxed to. A hop moves the defect by over 1.5 Å, or changes which anions are bonded to each other. It keeps its charge all the way, and in r²SCAN has a barrier back of at least 0.15 eV. Ways on which the charge leaves for a band weren't aimed at, and don't count. A move of under 2.5 Å counts only if the ion both loses a metal and gains one. Changing places with an O was hardly searched. A hop may only cross the void that it's in, and leaving that can take several times as much, so the lowest doesn't show how mobile it is. A hop's barrier is r²SCAN's highest saddle over the start, with no zero-point energy or correction for images. Where it has several, those within 0.1 eV of that one were tested too, and some lower ones, as where its prefactor is large. Its rate adds the waiting time over any of them that lengthens the wait by a quarter or more in some method. An untested one may still be the slowest. A rate is along that one way, and counts no time in any minimum but the start. A hop's end may fall further. A single hop may be undone, so these aren't the activation energies of diffusion. Climbing-image nudged elastic bands (NEBs) ran towards the likeliest neighbouring minima. A saddle was sought at each hump, and any that converged was relaxed down both sides, until saddles, or NEBs with no hump, joined the two ends, or a few rounds had run. The lowest hops found are given, with each sort of end in turn. Rates are from harmonic transition-state theory with quantum modes and no thermal expansion, times Skodje and Truhlar's tunnelling factor for a parabolic barrier. A prefactor is one saddle's rate divided by exp(−barrier/kT), so it includes the zero-point energy, which the barrier leaves out. Every method's rate has r²SCAN's prefactor, in which any other mode within 15 cm⁻¹ of zero counts as 15. The modes are the whole cell's, at the lower cutoff. Structures and charges are r²SCAN's. A way that was still unjoined after a few rounds of NEBs was dropped, unless those put it under every joined hop, in which case more were run. In, Ga and Zn count as bonded to O, F or N within 2.65, 2.35 and 2.5 Å, and to Cl within 0.35 more. Two anions are bonded within 2.1 Å, or 2.3 with Cl. A metal's count of O leaves out an added O₂. Its bond to O is broken or made if it passes that length by 0.15 Å on both sides.", "film's_making": "The film is modelled by 8 cubic, periodic and stoichiometric cells of 180 atoms, with no surface and no hydrogen of their own. A learned potential cooled each from a melt, at 10 K/ps from 1,900 to 700 K, at no pressure. r²SCAN relaxed the cells to zero pressure, though a cube keeps a shear stress of about 1 GPa, and aged them: it put a vacancy (neutral, and +2) or a proton at each O, or a hydride beside each metal atom, relaxed, undid that and relaxed again, and kept any form that was over 0.04 eV lower with no O–O or metal–metal bond. A wider search can still find lower ones. A sputtered or ALD film isn't made so, and its structure may differ.", "known_errors": "At 14 sites of seven such defects in two compositions, r²SCAN's search was repeated with about twice the starts and paths. Two, of F and Cl in an O's place, found lower starts and hadn't ended. Of the others' 14 lowest barriers, eight stayed within 0.05 eV, and six fell, by 3 to 23%, so a lower hop is often missed. Converged again in cells four times as large, in r²SCAN at the lower cutoff, 13 barriers moved by 0.06 eV (root mean square; 4% of their mean), and one of them by about 20%. Another, which moves 26 atoms, didn't converge there. At the same structures, 94 r²SCAN barriers, none of them O₂'s, differed in VASP by 0.05 eV (root mean square; 4% of their mean), and the oxide ion's by 9%. Against the RPA at the same structures, 131 barriers of F, Cl, N₂ and the oxide ion differed by 8% in r²SCAN, 4% in HSE06, 5% in DD-PBE0 and 14% in HISS (root mean squares, over their mean of 1.3 eV). These defects' prefactors weren't tested, and nor was the harmonic approximation.", "lab_check": "We know of no measured barrier or rate that is surely this defect's, so these values are unchecked.", "cell": {"atoms": "In12 Ga60 O108", "side_Å": 13.06, "film's_density_g/cm³": 5.5}, "site": "cell 4, site 73, an O that was chosen at random, apart from its cell's others", "charges": [{"charge": "−1", "start": {"it_is": "a fluoride ion", "its_anions": [{"atom": "F", "its_metals_(and_how_many_O_each_has)": "Ga at 1.95 Å (4 O), In at 2.28 Å (5 O)", "Bader_charge_e": -0.81}]}, "search": "21 relaxations at neighbouring places, 29 NEBs and 17 saddles, some of which may be the same", "hops": [{"hop": "F moves to another place", "its_move_Å": 2.11, "its_metals": {"kept": "none", "lost": "InGa", "gained": "Ga2"}, "saddles_on_the_way": 2, "at_the_highest": "a rearrangement on the way", "film's_change": {"furthest_move": "O by 2.37 Å", "move_over_0.5_Å": "6 O, 1 F and 4 Ga", "bonds_broken": "6 Ga–O", "bonds_made": "1 In–O and 6 Ga–O"}, "saddle": {"its_unstable_mode_moves_most": "O", "its_anions": [{"atom": "F", "its_metals_(and_how_many_O_each_has)": "Ga at 1.95 Å (4 O), In at 2.29 Å (4 O)", "Bader_charge_e": -0.81}], "moving_O's_metals": "Ga at 1.78 Å (4 O), Ga at 1.85 Å (5 O)", "atoms_within_3.5_Å_of_the_moving_O_xyz": "O 0.00 0.00 0.00; Ga -1.07 -0.73 1.22; Ga 1.65 -0.21 -0.81; O 0.83 0.21 -2.51; Ga -0.41 2.64 0.31; O 0.23 -0.79 2.65; O -0.57 1.91 2.01; O 2.18 1.62 -0.85; O -0.74 2.43 -1.47; O -2.62 0.31 1.35; O 2.83 -0.58 0.73; F 1.18 -2.68 0.87; Ga -0.67 -0.76 -2.95; Ga 1.92 -1.36 2.11; O -1.86 -1.80 -1.84; O -1.80 -2.43 1.06; Ga 0.98 2.12 -2.27", "imaginary_wavenumber_cm⁻¹": 77}, "end": {"it_is": "a fluoride ion", "its_anions": [{"atom": "F", "its_metals_(and_how_many_O_each_has)": "Ga at 1.95 Å (4 O), Ga at 1.98 Å (4 O)", "Bader_charge_e": -0.8}]}, "end_over_the_start_eV": {"r²SCAN": -0.35, "HSE06": -0.37, "DD-PBE0": -0.39, "HISS": -0.4}, "barrier_eV": {"r²SCAN": 0.48, "HSE06": 0.52, "DD-PBE0": 0.53, "HISS": 0.57, "HSE06, relaxed": 0.52}, "barrier's_range_across_methods": {"eV": 0.09, "percent_of_their_mean": 17}, "zero-point_change_eV": -0.02, "rates": {"100 °C": {"prefactor_THz": 4.3, "log10_of_the_rate_per_second": {"r²SCAN": 6.1, "HSE06": 5.6, "DD-PBE0": 5.5, "HISS": 4.9, "HSE06, relaxed": 5.6}, "range_in_decades": 1.2}, "250 °C": {"prefactor_THz": 3.9, "log10_of_the_rate_per_second": {"r²SCAN": 8.0, "HSE06": 7.6, "DD-PBE0": 7.5, "HISS": 7.1, "HSE06, relaxed": 7.6}, "range_in_decades": 0.9}, "400 °C": {"prefactor_THz": 3.7, "log10_of_the_rate_per_second": {"r²SCAN": 9.0, "HSE06": 8.7, "DD-PBE0": 8.6, "HISS": 8.3, "HSE06, relaxed": 8.7}, "range_in_decades": 0.7}}, "notes": ["At the end, relaxing in HSE06 led to another structure, with a move of 0.5 Å, so that has no value."]}, {"hop": "F moves to another place", "its_move_Å": 3.56, "its_metals": {"kept": "In", "lost": "Ga", "gained": "Ga"}, "saddles_on_the_way": 1, "film's_change": {"furthest_move": "F by 3.56 Å", "move_over_0.5_Å": "1 F and 2 O", "bonds_broken": "3 Ga–O", "bonds_made": "2 Ga–O"}, "saddle": {"its_unstable_mode_moves_most": "F", "its_anions": [{"atom": "F", "its_metals_(and_how_many_O_each_has)": "In at 2.16 Å (5 O), In at 2.21 Å (4 O)", "Bader_charge_e": -0.81}], "atoms_within_3.5_Å_of_the_moving_F_xyz": "F 0.00 0.00 0.00; In -1.19 -0.52 1.73; In -0.80 -0.86 -1.87; O 1.14 0.13 -2.05; O -1.77 -1.61 -0.03; O -0.19 1.45 1.91; Ga 2.33 -0.63 -0.76; Ga 1.65 1.08 1.75; O 2.43 -0.52 1.11; Ga 1.20 1.97 -1.72; O 2.13 1.99 0.01; Ga -0.70 2.78 0.80; O 0.28 -1.75 2.48; O -0.17 3.01 -0.91", "imaginary_wavenumber_cm⁻¹": 128}, "end": {"it_is": "a fluoride ion", "its_anions": [{"atom": "F", "its_metals_(and_how_many_O_each_has)": "Ga at 1.93 Å (4 O), In at 2.30 Å (4 O)", "Bader_charge_e": -0.8}]}, "end_over_the_start_eV": {"r²SCAN": 0.85, "HSE06": 0.82, "DD-PBE0": 0.77, "HISS": 0.67, "HSE06, relaxed": 0.82}, "barrier_eV": {"r²SCAN": 1.75, "HSE06": 1.79, "DD-PBE0": 1.79, "HISS": 1.81, "HSE06, relaxed": 1.79}, "barrier's_range_across_methods": {"eV": 0.06, "percent_of_their_mean": 3}, "zero-point_change_eV": 0.01, "rates": {"100 °C": {"prefactor_THz": 3.2, "log10_of_the_rate_per_second": {"r²SCAN": -11.1, "HSE06": -11.7, "DD-PBE0": -11.7, "HISS": -11.9, "HSE06, relaxed": -11.7}, "range_in_decades": 0.8}, "250 °C": {"prefactor_THz": 3.6, "log10_of_the_rate_per_second": {"r²SCAN": -4.3, "HSE06": -4.7, "DD-PBE0": -4.7, "HISS": -4.9, "HSE06, relaxed": -4.7}, "range_in_decades": 0.6}, "400 °C": {"prefactor_THz": 3.8, "log10_of_the_rate_per_second": {"r²SCAN": -0.5, "HSE06": -0.8, "DD-PBE0": -0.8, "HISS": -1.0, "HSE06, relaxed": -0.8}, "range_in_decades": 0.4}}}], "barriers_of_the_other_hops_that_were_found,_in_r²SCAN_at_the_lower_cutoff_eV": [1.85, 1.95, 2.46], "notes": ["r²SCAN's search also met a minimum 0.35 eV under the start, with the defect 2.1 Å away and 11 of the atoms moved by over 0.5 Å."]}], "note_on_the_runs": "A run of rough relaxations has up to four, with the time of all and the steps of the longest.", "run_times": ["rough r²SCAN relaxations of a search, in our DFT code, 6 runs (181 atoms): 160 to 652 s each on 4 vCPUs (AMD EPYC).", "rough r²SCAN bands, with their saddles and descents, in our DFT code, 29 runs (181 atoms): 219 to 5,340 s each on 4 vCPUs (AMD EPYC, AMD EPYC 9755, Intel Xeon).", "r²SCAN saddle search and single point, in our DFT code, 2 runs (181 atoms): 333 to 361 s each on 8 vCPUs (Intel Xeon).", "single points in HSE06, DD-PBE0, HISS, with the search for lower states, in our DFT code, 4 runs (181 atoms): 41 to 62 s each on one H100.", "HSE06 saddle search and single point, in our DFT code, 2 runs (181 atoms): 32 to 37 s each on one H100.", "r²SCAN relaxation and single point, in our DFT code, 2 runs (181 atoms): 222 to 568 s each on 8 vCPUs (AMD EPYC, Intel Xeon).", "HSE06 relaxation and single point, in our DFT code, 2 runs (181 atoms): 24 to 37 s each on one H100.", "the whole cell's rough r²SCAN force constants, by finite differences, in our DFT code, 3 runs (181 atoms): 227 to 246 s each on one H100."]}